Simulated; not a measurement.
{"series": "incorporation of an adatom, as the crystal changes (dopant: Sb; face: (001)-2×1; cover: none)", "what_changes": "the crystal", "about": "These values are gathered from the members' own records, and the series may have further members that aren't given here. A pair of members is compared in the methods that have both. The methods disagree on it if two put it in opposite orders, each by more than any stated margin, and it's otherwise too close to tell if one is within that margin. Signs are counted likewise. A percentage is null where the mean size is within the margin. Agreement between methods doesn't show that they're right.", "quantities": [{"quantity": "the incorporation energy, in eV", "methods_and_checks": ["Plane-wave PAW DFT on slabs in the DFT code, with no zero-point terms. A learned potential proposed the structures, r²SCAN+rVV10 converged them, and any other method is a single point on those. This sort of energy hasn't been checked against measurements. RPBE has no dispersion term, so can put a state that dispersion binds, as it does a large adsorbed molecule, far too high. The methods' agreement is therefore also counted without it."], "members": [{"member": "Ge", "r²SCAN+rVV10": -0.26, "HSE06-D3(BJ)": -0.27, "rev-vdW-DF2": -0.3, "RPBE": -0.31}, {"member": "Si", "r²SCAN+rVV10": -0.3, "HSE06-D3(BJ)": -0.34, "rev-vdW-DF2": -0.28, "RPBE": -0.1}], "agreement": {"margin": 0.03, "all methods but RPBE": {"on_each_member's_sign": {"agree": 2, "disagree": 0}, "on_each_pair's_order": {"agree": 0, "disagree": 0, "too_close_to_tell": 1}}, "all methods": {"on_each_member's_sign": {"agree": 2, "disagree": 0}, "on_each_pair's_order": {"agree": 0, "disagree": 1}}, "HSE06-D3(BJ) against r²SCAN+rVV10": {"on_each_member's_sign": {"agree": 2, "disagree": 0}, "on_each_pair's_order": {"agree": 1, "disagree": 0}, "mean_difference": -0.025, "mean_absolute_difference_as_percent_of_the_mean_size": 8.9, "mean_absolute_difference_in_changes_between_members_as_percent_of_their_mean_size": 75.0}, "rev-vdW-DF2 against r²SCAN+rVV10": {"on_each_member's_sign": {"agree": 2, "disagree": 0}, "on_each_pair's_order": {"agree": 0, "disagree": 0, "too_close_to_tell": 1}, "mean_difference": -0.01, "mean_absolute_difference_as_percent_of_the_mean_size": 10.7, "mean_absolute_difference_in_changes_between_members_as_percent_of_their_mean_size": 150.0}, "RPBE against r²SCAN+rVV10": {"on_each_member's_sign": {"agree": 2, "disagree": 0}, "on_each_pair's_order": {"agree": 0, "disagree": 1}, "mean_difference": 0.075, "mean_absolute_difference_as_percent_of_the_mean_size": 44.6, "mean_absolute_difference_in_changes_between_members_as_percent_of_their_mean_size": 625.0}}}]}